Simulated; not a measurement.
{"formula": "K4PI", "space_group": "Pnma", "property": "orbital make-up of the electronic states", "method": {"name": "r²SCAN+rVV10, with Löwdin's projections of the states", "program": "our DFT code", "known_error": "In our tests on 61 crystals, our DFT code and VASP agreed within 0.05 eV on a centre and 1 point on a share nine times in ten, but another choice of orbitals often changes a share by 10 to 60% of itself, and typically moves a centre by 0.1 eV, or by 0.3 for an early metal's d and 0.7 for a metal's p."}, "notes": ["Our DFT code projects the states on free atoms' orbitals, made orthogonal by Löwdin's method, and our own script averages over energy, so counts and shares are approximate.", "A shell's centre is the mean energy of the middle 80% of its filled states, over all its element's atoms, and its marks are the means around their 10% and 90% points. Its count includes its share of the bonds, so a formally empty shell has one too.", "Energies are from the valence-band top, and states are counted down to −17 eV. A shell may have gaps between its marks, so its centre is a mean and needn't be a level. Weight in a distant band can pull a mark far out, and the centre too.", "The shares of the highest filled and the lowest empty state are means over any states that are degenerate with them. Those within 0.3 eV can differ, since a flatter band nearby can outweigh that state.", "These states are calculated without spin–orbit coupling, which would split I 5p."], "caution": "Some of these results are doubtful; see the notes after them.", "values": {"filled_shells": {"K 3p": {"electrons_per_atom": 6.0, "centre_eV": -15.03, "lower_mark_eV": -15.7, "upper_mark_eV": -14.6}, "P 3p": {"electrons_per_atom": 4.8, "centre_eV": -0.41, "lower_mark_eV": -0.8, "upper_mark_eV": -0.1}, "I 5p": {"electrons_per_atom": 5.7, "centre_eV": -4.32, "lower_mark_eV": -4.7, "upper_mark_eV": -4.0}}, "shares_within_0.3_eV_of_the_valence_band_top_percent": {"P 3p": 89, "the rest": 11}, "shares_within_0.3_eV_of_the_conduction_band_bottom_percent": {"P 3p": 9, "I 5p": 1, "the rest": 90}, "shares_of_the_highest_filled_state_percent": {"P 3p": 94, "the rest": 6}, "shares_of_the_lowest_empty_state_percent": {"P 3p": 1, "the rest": 99}}, "structure": {"cell": {"a": 8.498, "b": 5.188, "c": 20.692}, "sites": [["K", "4c", -0.0018, 0.25, 0.0589], ["K", "4c", 0.099, 0.25, 0.3665], ["K", "4c", 0.0819, 0.25, 0.7967], ["K", "4c", 0.1419, 0.25, 0.5387], ["P", "4c", 0.2516, 0.25, 0.9375], ["I", "4c", 0.2211, 0.25, 0.2024]], "relaxed_in": "r²SCAN+rVV10", "starting_structure": "a guess, made by putting other elements into another crystal's structure, and relaxing or resizing it with learned potentials"}, "ground_state": {"method": "r²SCAN+rVV10", "program": "our DFT code", "energy_above_hull_meV_per_atom": 0, "magnetic_order": "none"}, "notes_on_the_results": {"notes": ["The highest energy at which K 3p holds most of the states is −14.48 eV, and the next band begins 0.15 eV above that.", "The rest of the states lies in shells that aren't named, such as most elements' outer s, or in no orbital, as between the atoms. At the conduction-band bottom it is so large that the named shells are a poor description. Most metals' empty p shells aren't projected on, so their neighbours' counts and shares take in part of that weight.", "The remaining notes are on the crystal's structure and ground state.", "At its size, the gap in r²SCAN+rVV10 is typically 20 to 40% too narrow, by our tests, and can be under half the real one."]}, "run_times": {"this_property": ["Our DFT code, r²SCAN+rVV10 single point with density of states (24 atoms, 72 k-points, 231-point k-mesh for the density of states): 2.2 min on 16 vCPUs (Intel Xeon)."]}}